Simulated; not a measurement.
{"material": "Cc Cu₂SiS₃(010) on P-3m1 Ba₃MgNb₂O₉(11-20)", "family": "junctions of semiconductors and insulators", "design": {"substrate": "Ba3MgNb2O9", "film": "Cu2SiS3", "fit": 1}, "method": "One abrupt interface between two stoichiometric slabs in vacuum, at 0 K, with the film strained to the substrate. Indices are on the axes of each space group's standard setting. Each crystal was relaxed beforehand in r²SCAN+rVV10 in VASP. The learned potential PET-MAD ranked its faces and endings, and with D3 chose the arrangement, and but for magnetic metals and some other magnets set the film's thinning and inner displacements and each slab's far face, which DFT holds as they are. r²SCAN+rVV10 in our DFT code (PAW, 480 eV, dipole correction) relaxed up to 6 Å on each side of the interface, and the same atoms of each slab alone, for up to three pairs of endings. The values are those of the pair with the highest work of separation less the cost of its two cuts, which is the potential's less what the bare slabs gain in DFT. Band edges are those of the unstrained bulk crystals in HSE06, plus any spin–orbit shift from r²SCAN in VASP, lined up by the atoms' potentials in each slab's middle, and followed to the interface along any field there.", "check_against_measurements": {"summary": "The valence offsets were compared with published measurements on 103 pairs, whatever face was measured, and the conduction offsets on 40, many of them derived from measured gaps. They were 0.91 and 0.93 eV off (root mean square). Half of the valence offsets were within 0.38 eV, but 19 missed by over 1 eV, and the worst by 3.9 eV. Sorted afterwards, those with a face that is said to be made neutral by a partly filled plane, or with a warning of a field, did no better than predicting no change, and those with a gap of over 6 eV were about 1.2 eV off. The work and the dipole are unchecked. About a fifth of the library was added after this comparison: most of its magnets, ordered alloys and semimetals, every crystal of over 24 atoms, and those with Pr, Nd or a noble gas.", "properties": {"valence offset": {"bar": "missed, with a mean error in a change of 0.92 eV, against a bar of 0.35 and 1.76 for predicting no change", "least_change_taken_as_resolved": "0.95 eV"}, "conduction offset": {"bar": "missed, with a mean error in a change of 0.70 eV, against a bar of 0.35 and 1.42 for predicting no change", "least_change_taken_as_resolved": "0.95 eV"}}}, "known_limit": "Our DFT code often warns that a k-mesh, which is shifted off Γ, lacks the crystal's symmetry. For 107 bulk crystals with that warning, the HSE06 gaps were within 0.1 eV of VASP's. Its effect on the slabs is untested.", "warnings": ["Nothing tests how far the two crystals would react in time, or whether this interface could be grown. Other faces, endings or oxygen contents can give very different values."], "caution": "Some of these results are doubtful; see the notes after them.", "substrate": {"formula": "Ba3MgNb2O9", "space_group": "P-3m1", "lattice_lengths_A": [5.762, 5.762, 7.072], "face": "(11-20)", "cells_in_the_ending": 1, "outer_planes_before_relaxing": "O₃, Ba₃MgNb₂O₃ at 1.4 Å, O₆ at 2.9 Å (the cut goes through a plane of O₆, and leaves it partly filled, with O₃)", "on_the_relaxed_bare_face": "each element's outermost atom lies at a depth of 0.0 Å for O, 1.1 Å for Ba, 1.2 Å for Nb and 1.7 Å for Mg", "hse06_gap_eV": 4.26, "r2scan_rvv10_gap_without_spin_orbit_coupling_eV": 3.29, "spin_orbit_coupling_included": true, "bare_ionisation_energy_eV": 7.1, "bare_electron_affinity_eV": 2.84}, "film": {"formula": "Cu2SiS3", "space_group": "Cc", "lattice_lengths_A": [6.284, 11.067, 6.266], "face": "(010)", "cells_in_the_ending": 1, "outer_planes_before_relaxing": "CuSiS₂, Cu₂S₂ at 1.9 Å", "on_the_relaxed_bare_face": "each element's outermost atom lies at a depth of 0.0 Å for S, 0.9 Å for Si and 1.0 Å for Cu", "note": "The lattice lengths are the unstrained crystal's, and the bare levels the strained film's.", "hse06_gap_eV": 2.51, "r2scan_rvv10_gap_without_spin_orbit_coupling_eV": 1.66, "spin_orbit_coupling_included": true, "bare_ionisation_energy_eV": 6.08, "bare_electron_affinity_eV": 3.57}, "fit": "2 cells of Cu₂SiS₃(010) on 1 of Ba₃MgNb₂O₉(11-20), with [101] along [0001], in 70.6 Å² and 201 atoms; the film is strained by −1.9% and −3.8% in the plane and +2.1% along its normal", "values": {"valence_offset_eV": 3.16, "conduction_offset_eV": 1.41, "work_of_separation_J_per_m2": 1.06, "shortest_distance_across_A": 1.64, "interface_dipole_eV": 2.14, "alignment": "staggered (type II), with the lower conduction edge in Ba₃MgNb₂O₉ and the higher valence edge in Cu₂SiS₃"}, "standard_errors": {}, "definitions": {"valence_offset_eV": "The film's valence edge less the substrate's.", "conduction_offset_eV": "The film's conduction edge less the substrate's.", "work_of_separation_J_per_m2": "The energy to part the interface into two relaxed slabs, with the film still strained.", "shortest_distance_across_A": "The shortest distance between an atom of the substrate and one of the film.", "interface_dipole_eV": "How far joining raises the film's levels against the substrate's, from where a common vacuum level puts them."}, "search": ["the learned potential PET-MAD, with D3's dispersion, relaxed 32 placings, and has a work of separation of 1.13 J/m² for this one", "Ba₃MgNb₂O₉ ends, before relaxing and in one cell of its face, in O₃, Ba₃MgNb₂O₃ at 1.4 Å, O₆ at 2.9 Å (the cut goes through a plane of O₆, and leaves it partly filled, with O₃)", "Cu₂SiS₃ ends, before relaxing and in one cell of its face, in CuSiS₂, Cu₂S₂ at 1.9 Å"], "other_endings": [], "bonding": "shortest distance across 1.64 Å (Si–O, the film's atom first); contacts within 1.17 times their covalent radii and 0.7 Å of both atoms' shortest: Si–O 2.8 per nm² at 1.64–1.67 Å, S–Mg 1.4 per nm² at 2.69 Å, S–Ba 4.3 per nm² at 3.08–3.20 Å, Cu–Ba 2.8 per nm² at 3.64–3.66 Å", "structure": {"cell_A": [[7.072, 0.0, 0.0], [0.0, 9.98, 0.0], [0.0, 0.0, 56.0]], "symbols": "O O O Ba Ba Ba Mg Nb Nb O O O O O O O O O Ba Ba Ba Mg Nb Nb O O O O O O O O O Ba Ba Ba Mg Nb Nb O O O O O O O O O Ba Ba Ba Mg Nb Nb O O O O O O O O O Ba Ba Ba Mg Nb Nb O O O O O O O O O Ba Ba Ba Mg Nb Nb O O O O O O O O O Ba Ba Ba Mg Nb Nb O O O O O O S S Si Cu S Cu Cu S Cu Si S S S S Si Cu S Cu Cu S Cu Si S S S S Si Cu S Cu Cu S Cu Si S S S S Si Cu S Cu Cu S Cu Si S S S S Si Cu S Cu Cu S Cu Si S S S S Si Cu S Cu Cu S Cu Si S S S S Si Cu S Cu Cu S Cu Si S S S S Si Cu S Cu Cu S Cu Si S S", "substrate_atoms": 105, "positions_from_the_learned_potential_A": [[0.17, 2.38, 6.82], [2.36, 5.95, 6.62], [4.81, 4.14, 6.54], [0.02, 0.08, 8.02], [4.77, 6.4, 7.87], [2.38, 3.41, 7.54], [3.49, 9.96, 8.19], [1.4, 6.6, 8.0], [5.79, 3.18, 7.71], [0.07, 5.15, 7.95], [2.2, 8.44, 7.83], [4.67, 1.57, 7.81], [4.8, 4.1, 9.27], [2.43, 5.94, 9.38], [7.03, 7.56, 9.25], [7.0, 2.43, 9.49], [2.25, 0.91, 9.33], [4.77, 9.07, 9.33], [7.04, 4.96, 10.74], [4.7, 1.73, 10.78], [2.36, 8.35, 10.87], [3.59, 4.96, 10.78], [1.24, 1.74, 10.78], [5.83, 8.31, 10.79], [0.0, 9.94, 10.79], [2.3, 3.31, 10.79], [4.8, 6.69, 10.8], [4.76, 9.13, 12.19], [2.31, 0.85, 12.19], [0.0, 2.49, 12.23], [0.0, 7.48, 12.23], [2.31, 5.84, 12.27], [4.76, 4.14, 12.27], [0.0, 9.98, 13.67], [4.72, 6.65, 13.67], [2.36, 3.33, 13.67], [3.54, 9.98, 13.67], [1.27, 6.65, 13.67], [5.8, 3.33, 13.67], [0.0, 4.99, 13.67], [2.31, 8.27, 13.67], [4.76, 1.71, 13.67], [4.76, 4.14, 15.07], [2.31, 5.84, 15.07], [0.0, 7.48, 15.11], [0.0, 2.49, 15.11], [2.31, 0.85, 15.15], [4.76, 9.13, 15.15], [0.0, 4.99, 16.55], [4.72, 1.66, 16.55], [2.36, 8.32, 16.55], [3.54, 4.99, 16.55], [1.27, 1.66, 16.55], [5.8, 8.32, 16.55], [0.0, 9.98, 16.55], [2.31, 3.28, 16.55], [4.76, 6.7, 16.55], [4.76, 9.13, 17.95], [2.31, 0.85, 17.95], [0.0, 2.49, 17.99], [0.0, 7.48, 17.99], [2.31, 5.84, 18.03], [4.76, 4.14, 18.03], [0.0, 9.98, 19.43], [4.72, 6.65, 19.43], [2.36, 3.33, 19.43], [3.54, 9.98, 19.43], [1.27, 6.65, 19.43], [5.8, 3.33, 19.43], [0.0, 4.99, 19.43], [2.31, 8.27, 19.43], [4.76, 1.71, 19.43], [4.76, 4.14, 20.83], [2.31, 5.84, 20.83], [0.0, 7.48, 20.87], [0.0, 2.49, 20.87], [2.31, 0.85, 20.91], [4.76, 9.13, 20.91], [0.02, 4.96, 22.3], [4.7, 1.68, 22.22], [2.36, 8.35, 22.24], [3.6, 4.97, 22.32], [1.28, 1.74, 22.34], [5.8, 8.31, 22.28], [7.05, 9.94, 22.32], [2.32, 3.3, 22.28], [4.78, 6.7, 22.3], [4.83, 9.03, 23.81], [2.26, 0.8, 23.71], [0.08, 2.45, 23.85], [0.02, 7.46, 23.88], [2.48, 5.82, 23.92], [4.99, 4.06, 23.49], [7.05, 0.05, 25.04], [4.72, 6.69, 25.63], [2.01, 3.27, 26.29], [3.51, 9.95, 24.98], [1.32, 6.63, 25.06], [5.56, 3.27, 25.09], [0.07, 5.12, 25.31], [2.26, 8.36, 25.11], [4.59, 1.69, 24.95], [4.36, 4.27, 25.99], [2.13, 6.45, 26.87], [6.49, 2.27, 26.81], [5.81, 2.5, 49.46], [2.4, 2.4, 49.32], [4.12, 3.21, 48.53], [0.56, 3.28, 48.49], [4.04, 4.92, 47.33], [2.23, 6.47, 47.43], [5.87, 6.36, 47.29], [4.1, 9.92, 47.04], [4.11, 3.8, 45.38], [0.43, 3.75, 45.33], [5.89, 2.43, 45.33], [2.24, 2.5, 45.23], [4.01, 0.03, 43.53], [4.12, 4.92, 43.42], [5.72, 6.23, 43.41], [5.88, 1.29, 43.37], [2.34, 2.41, 41.68], [4.11, 8.78, 41.63], [4.11, 3.79, 41.47], [5.88, 2.41, 41.41], [5.88, 6.27, 39.73], [5.72, 1.25, 39.68], [4.12, 9.91, 39.67], [4.01, 5.01, 39.56], [5.78, 2.52, 37.88], [2.35, 2.42, 37.77], [3.95, 3.74, 37.76], [0.58, 3.79, 37.72], [4.11, 4.9, 36.04], [2.35, 6.29, 35.98], [5.88, 6.29, 35.82], [4.11, 9.89, 35.76], [4.11, 3.78, 34.08], [0.42, 3.74, 34.04], [5.89, 2.43, 34.03], [2.24, 2.52, 33.92], [3.99, 9.93, 32.23], [4.09, 4.98, 32.2], [5.71, 6.28, 32.09], [5.83, 1.27, 32.06], [2.37, 2.28, 30.4], [4.14, 8.51, 29.23], [4.2, 3.62, 30.45], [5.84, 2.17, 29.97], [5.59, 5.89, 29.07], [6.13, 1.3, 28.07], [4.33, 0.05, 27.59], [3.78, 4.77, 28.57], [2.28, 7.49, 49.46], [5.94, 7.39, 49.32], [0.59, 8.2, 48.53], [4.1, 8.27, 48.49], [0.51, 9.91, 47.33], [5.77, 1.48, 47.43], [2.33, 1.37, 47.29], [0.56, 4.93, 47.04], [0.57, 8.79, 45.38], [3.96, 8.74, 45.33], [2.36, 7.42, 45.33], [5.77, 7.49, 45.23], [0.47, 5.02, 43.53], [0.59, 9.91, 43.42], [2.18, 1.24, 43.41], [2.35, 6.28, 43.37], [5.87, 7.4, 41.68], [0.58, 3.79, 41.63], [0.58, 8.78, 41.47], [2.34, 7.4, 41.41], [2.34, 1.28, 39.73], [2.19, 6.24, 39.68], [0.59, 4.92, 39.67], [0.47, 0.02, 39.56], [2.24, 7.51, 37.88], [5.89, 7.41, 37.77], [0.42, 8.73, 37.76], [4.11, 8.78, 37.72], [0.57, 9.89, 36.04], [5.88, 1.3, 35.98], [2.35, 1.3, 35.82], [0.57, 4.9, 35.76], [0.57, 8.77, 34.08], [3.96, 8.73, 34.04], [2.36, 7.42, 34.03], [5.78, 7.51, 33.92], [0.46, 5.01, 32.2], [0.56, 9.92, 32.16], [2.21, 1.17, 32.15], [2.32, 6.37, 31.98], [5.84, 7.58, 30.44], [0.49, 3.59, 30.42], [0.61, 8.9, 30.15], [2.32, 7.47, 29.99], [2.54, 0.69, 28.83], [2.1, 6.0, 28.47], [0.38, 4.83, 28.52], [0.6, 9.81, 28.08]], "relaxed_positions_A": [[0.17, 2.38, 6.82], [2.36, 5.95, 6.62], [4.81, 4.14, 6.54], [0.02, 0.08, 8.02], [4.77, 6.4, 7.87], [2.38, 3.41, 7.54], [3.49, 9.96, 8.19], [1.4, 6.6, 8.0], [5.79, 3.18, 7.71], [0.07, 5.15, 7.95], [2.2, 8.44, 7.83], [4.67, 1.57, 7.81], [4.8, 4.1, 9.27], [2.43, 5.94, 9.38], [7.03, 7.56, 9.25], [7.0, 2.43, 9.49], [2.25, 0.91, 9.33], [4.77, 9.07, 9.33], [7.04, 4.96, 10.74], [4.7, 1.73, 10.78], [2.36, 8.35, 10.87], [3.59, 4.96, 10.78], [1.24, 1.74, 10.78], [5.83, 8.31, 10.79], [0.0, 9.94, 10.79], [2.3, 3.31, 10.79], [4.8, 6.69, 10.8], [4.76, 9.13, 12.19], [2.31, 0.85, 12.19], [0.0, 2.49, 12.23], [0.0, 7.48, 12.23], [2.31, 5.84, 12.27], [4.76, 4.14, 12.27], [0.0, 9.98, 13.67], [4.72, 6.65, 13.67], [2.36, 3.33, 13.67], [3.54, 9.98, 13.67], [1.27, 6.65, 13.67], [5.8, 3.33, 13.67], [0.0, 4.99, 13.67], [2.31, 8.27, 13.67], [4.76, 1.71, 13.67], [4.76, 4.14, 15.07], [2.31, 5.84, 15.07], [0.0, 7.48, 15.11], [0.0, 2.49, 15.11], [2.31, 0.85, 15.15], [4.76, 9.13, 15.15], [0.0, 4.99, 16.55], [4.72, 1.66, 16.55], [2.36, 8.32, 16.55], [3.54, 4.99, 16.55], [1.27, 1.66, 16.55], [5.8, 8.32, 16.55], [0.0, 9.98, 16.55], [2.31, 3.28, 16.55], [4.76, 6.7, 16.55], [4.76, 9.13, 17.95], [2.31, 0.85, 17.95], [0.0, 2.49, 17.99], [0.0, 7.48, 17.99], [2.31, 5.84, 18.03], [4.76, 4.14, 18.03], [0.0, 9.98, 19.43], [4.72, 6.65, 19.43], [2.36, 3.33, 19.43], [3.54, 9.98, 19.43], [1.27, 6.65, 19.43], [5.8, 3.33, 19.43], [0.0, 4.99, 19.43], [2.31, 8.27, 19.43], [4.76, 1.71, 19.43], [4.76, 4.14, 20.83], [2.31, 5.84, 20.83], [0.0, 7.48, 20.87], [0.0, 2.49, 20.87], [2.31, 0.85, 20.91], [4.76, 9.13, 20.91], [0.03, 4.96, 22.31], [4.7, 1.68, 22.24], [2.36, 8.36, 22.26], [3.61, 4.97, 22.34], [1.28, 1.74, 22.35], [5.8, 8.31, 22.29], [7.06, 9.93, 22.31], [2.32, 3.3, 22.26], [4.78, 6.71, 22.28], [4.81, 9.05, 23.8], [2.26, 0.81, 23.72], [0.07, 2.44, 23.82], [-0.01, 7.46, 23.89], [2.48, 5.83, 23.9], [5.02, 4.05, 23.47], [7.05, 0.05, 25.04], [4.72, 6.73, 25.65], [2.04, 3.25, 26.3], [3.51, 9.97, 25.01], [1.32, 6.62, 25.06], [5.58, 3.3, 25.1], [0.08, 5.09, 25.28], [2.25, 8.35, 25.08], [4.6, 1.71, 24.95], [4.34, 4.3, 25.93], [2.12, 6.45, 26.86], [6.49, 2.28, 26.79], [5.8, 2.5, 49.47], [2.39, 2.4, 49.33], [4.11, 3.21, 48.53], [0.55, 3.28, 48.49], [4.03, 4.92, 47.34], [2.22, 6.47, 47.44], [5.85, 6.36, 47.29], [4.08, 9.92, 47.04], [4.09, 3.8, 45.38], [0.41, 3.75, 45.34], [5.88, 2.42, 45.33], [2.22, 2.5, 45.24], [4.0, 0.02, 43.54], [4.11, 4.92, 43.43], [5.71, 6.23, 43.41], [5.87, 1.29, 43.37], [2.32, 2.4, 41.69], [4.1, 8.78, 41.63], [4.1, 3.79, 41.47], [5.86, 2.41, 41.42], [5.86, 6.27, 39.73], [5.71, 1.25, 39.69], [4.11, 9.91, 39.68], [3.99, 5.01, 39.57], [5.76, 2.52, 37.89], [2.34, 2.42, 37.78], [3.94, 3.74, 37.77], [0.56, 3.78, 37.73], [4.09, 4.9, 36.04], [2.33, 6.29, 35.98], [5.87, 6.29, 35.83], [4.09, 9.89, 35.77], [4.09, 3.78, 34.08], [0.41, 3.74, 34.04], [5.88, 2.43, 34.03], [2.23, 2.52, 33.92], [3.98, 9.94, 32.23], [4.08, 4.96, 32.18], [5.69, 6.28, 32.11], [5.83, 1.26, 32.08], [2.36, 2.28, 30.39], [4.12, 8.55, 29.26], [4.19, 3.64, 30.42], [5.82, 2.15, 29.96], [5.61, 5.83, 29.07], [6.11, 1.31, 28.06], [4.31, 0.05, 27.58], [3.79, 4.75, 28.52], [2.26, 7.48, 49.47], [5.92, 7.39, 49.33], [0.57, 8.2, 48.53], [4.08, 8.27, 48.49], [0.49, 9.91, 47.34], [5.75, 1.48, 47.44], [2.31, 1.37, 47.29], [0.55, 4.93, 47.04], [0.56, 8.79, 45.38], [3.95, 8.74, 45.34], [2.34, 7.41, 45.33], [5.76, 7.49, 45.24], [0.46, 5.01, 43.54], [0.57, 9.91, 43.43], [2.17, 1.24, 43.41], [2.33, 6.28, 43.37], [5.86, 7.39, 41.69], [0.56, 3.79, 41.63], [0.56, 8.78, 41.47], [2.32, 7.4, 41.42], [2.33, 1.28, 39.73], [2.17, 6.24, 39.69], [0.57, 4.92, 39.68], [0.46, 0.02, 39.57], [2.23, 7.51, 37.89], [5.87, 7.41, 37.78], [0.4, 8.73, 37.77], [4.1, 8.77, 37.73], [0.55, 9.89, 36.04], [5.87, 1.3, 35.98], [2.33, 1.3, 35.83], [0.56, 4.9, 35.77], [0.56, 8.77, 34.08], [3.94, 8.73, 34.04], [2.34, 7.42, 34.03], [5.76, 7.51, 33.92], [0.45, 5.01, 32.2], [0.55, 9.9, 32.15], [2.19, 1.18, 32.17], [2.3, 6.35, 31.99], [5.83, 7.55, 30.42], [0.48, 3.58, 30.42], [0.6, 8.87, 30.14], [2.32, 7.45, 29.99], [2.49, 0.65, 28.85], [2.11, 6.0, 28.47], [0.4, 4.79, 28.5], [0.57, 9.79, 28.05]], "largest_force_eV_per_A": 0.022}, "notes_on_the_results": {"warnings": ["Ba₃MgNb₂O₉'s bare levels, and so the dipole, are those of its partly filled plane, and may be far from a real surface's. So may the line-up, where the crystals hardly bond."]}, "run_times": ["structure search with the learned potential PET-MAD and D3 (201 atoms): 623 s on 16 vCPUs (AMD EPYC).", "r²SCAN+rVV10 potentials and edges of a bulk crystal in our DFT code, 2 runs (12 to 15 atoms): 8 to 11 s each on 16 vCPUs (AMD EPYC).", "HSE06 band edges of a bulk crystal in our DFT code, 2 runs (12 to 15 atoms): 10 to 19 s each on 16 vCPUs (AMD EPYC).", "r²SCAN+rVV10 relaxation of a slab in our DFT code, 3 runs (96 to 201 atoms): 58 to 551 s each on 16 vCPUs (AMD EPYC, Intel Xeon).", "r²SCAN+rVV10 single point of a slab in our DFT code, 3 runs (96 to 201 atoms): 50 to 344 s each on 16 vCPUs (Intel Xeon)."]}